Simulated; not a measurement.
{"series": "Adsorption of compounds of Mo on β-Si₃N₄(0001) with 6.0 F and 6.0 NH per nm²", "what_changes": "the ligands", "about": "These values are gathered from the members' own records, and the series may have further members that aren't given here. A pair of members is compared in the methods that have both. The methods disagree on it if two put it in opposite orders, each by more than any stated margin, and it's otherwise too close to tell if one is within that margin. Signs are counted likewise. A percentage is null where the mean size is within the margin. Agreement between methods doesn't show that they're right.", "quantities": [{"quantity": "adsorption energy, in eV", "methods_and_checks": ["Plane-wave PAW DFT, with one adsorbate in a periodic slab's cell. A learned potential proposed the poses, r²SCAN+rVV10 relaxed the best, and the other functionals took its lowest structure, which they relaxed again on metals and left as it was elsewhere, so another form may be lower in them. Each value is for the lowest structure found in which the adsorbate stays whole, counted from the clean slab and the free adsorbate, and is negative for binding. A member that reacted in every start, or in effect in its lowest structure, is missing. Reactions weren't searched for and no barrier was calculated, so a member with no remark on a lower product may be only metastable too. Members can also differ in their cell, as each one's coverage shows, and unlike surfaces in their slab's thickness and in how fully they're ended."], "members": [{"member": "MoCl5", "note": "0.7 per nm²; Mo partly bonded to the surface's F at 2.56 Å, hydrogen-bonded; its class is unchecked against measurements", "r²SCAN+rVV10": -0.65, "rev-vdW-DF2": -0.48, "RPBE-D3": -0.49, "HSE06-D3": -0.75, "ωB97M-V": -0.72}, {"member": "MoF6", "note": "0.7 per nm²; no bond to the surface; its class is unchecked against measurements; its own record has a doubt", "r²SCAN+rVV10": -0.4, "rev-vdW-DF2": -0.29, "RPBE-D3": -0.35, "HSE06-D3": -0.38}, {"member": "Mo(CO)6", "note": "0.7 per nm²; hydrogen-bonded; its class is unchecked against measurements", "r²SCAN+rVV10": -0.54, "rev-vdW-DF2": -0.42, "RPBE-D3": -0.49, "HSE06-D3": -0.58, "ωB97M-V": -0.56}, {"member": "Mo(C6H6)2", "note": "0.7 per nm²; no bond to the surface; its class is unchecked against measurements", "r²SCAN+rVV10": -0.55, "rev-vdW-DF2": -0.43, "RPBE-D3": -0.49, "HSE06-D3": -0.6, "ωB97M-V": -0.6}, {"member": "Mo(NMe2)4", "note": "0.7 per nm²; no bond to the surface; its class is unchecked against measurements", "r²SCAN+rVV10": -0.62, "rev-vdW-DF2": -0.48, "RPBE-D3": -0.56, "HSE06-D3": -0.66, "ωB97M-V": -0.66}, {"member": "Mo(NtBu)2(NMe2)2", "note": "0.7 per nm²; no bond to the surface; its class is unchecked against measurements", "r²SCAN+rVV10": -0.77, "rev-vdW-DF2": -0.6, "RPBE-D3": -0.68, "HSE06-D3": -0.81, "ωB97M-V": -0.83}], "agreement": {"margin": 0.05, "all methods": {"on_each_member's_sign": {"agree": 6, "disagree": 0}, "on_each_pair's_order": {"agree": 10, "disagree": 1, "too_close_to_tell": 4}}, "rev-vdW-DF2 against r²SCAN+rVV10": {"on_each_member's_sign": {"agree": 6, "disagree": 0}, "on_each_pair's_order": {"agree": 11, "disagree": 0, "too_close_to_tell": 4}, "mean_difference": 0.138, "mean_absolute_difference_as_percent_of_the_mean_size": 23.5, "mean_absolute_difference_in_changes_between_members_as_percent_of_their_mean_size": 20.9}, "RPBE-D3 against r²SCAN+rVV10": {"on_each_member's_sign": {"agree": 6, "disagree": 0}, "on_each_pair's_order": {"agree": 11, "disagree": 0, "too_close_to_tell": 4}, "mean_difference": 0.0783, "mean_absolute_difference_as_percent_of_the_mean_size": 13.3, "mean_absolute_difference_in_changes_between_members_as_percent_of_their_mean_size": 29.8}, "HSE06-D3 against r²SCAN+rVV10": {"on_each_member's_sign": {"agree": 6, "disagree": 0}, "on_each_pair's_order": {"agree": 13, "disagree": 0, "too_close_to_tell": 2}, "mean_difference": -0.0417, "mean_absolute_difference_as_percent_of_the_mean_size": 8.2, "mean_absolute_difference_in_changes_between_members_as_percent_of_their_mean_size": 28.0}, "ωB97M-V against r²SCAN+rVV10": {"on_each_member's_sign": {"agree": 5, "disagree": 0}, "on_each_pair's_order": {"agree": 8, "disagree": 0, "too_close_to_tell": 2}, "mean_difference": -0.048, "mean_absolute_difference_as_percent_of_the_mean_size": 7.7, "mean_absolute_difference_in_changes_between_members_as_percent_of_their_mean_size": 21.4}}}]}